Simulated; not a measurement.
{"formula": "YMnC2", "space_group": "P6_3/mmc", "property": "magnetic ground state among collinear orders", "method": {"name": "r²SCAN", "program": "dft", "known_error": "On metals of V to Ni other than oxides and halides in our tests, it told rightly whether a magnet has a net moment or is an antiferromagnet in 82 of 96, made strong magnets' net moments 14% too large on average, and gave moments to 13 of 22 that have no magnetic order. Its competing phases and elements may have used any of our builds. Put on one zero, their energies agreed within 0.13 meV per atom in nine of ten, but about one magnetic run in fifty ended in another state."}, "notes": ["The moments are spins alone, and a site's is that within a sphere whose radius is about 0.4 of its atom's shortest bond.", "Plain r²SCAN's moments in the antiferromagnetic metals that we tested were about right where the measured ones are large, but 1 to 2 μB too high where those are about 2 μB or less. Plain r²SCAN also gives moments, small or large, to many metals that have no magnetic order."], "caution": "Some of these results are doubtful; see the notes after them.", "structure": {"cell": {"a": 3.492, "c": 9.368}, "sites": [["Y", "2a", 0, 0, 0], ["Mn", "2c", "1/3", "2/3", 0.25], ["C", "4f", "1/3", "2/3", 0.6722]], "relaxed_in": "r²SCAN", "starting_structure": "a guess, made by putting other elements into a known structure and scaling its cell"}, "values": {"magnetic_order": "antiferromagnetic", "kind_of_order_is_decided_in_this_method": true, "net_moment_μB_per_formula_unit": 0.0, "site_moments_μB": {"Y": [0.06, -0.06, 0.0], "Mn": [2.94, -2.94], "C": [0.05, -0.05]}, "list_of_orders": [{"order": "the ground state's order (spins opposed in none of the Mn–Mn pairs at 3.48 Å, half at 5.10 Å and none at 6.04 Å)", "energy_meV_per_magnetic_atom": -8.7}, {"order": "parallel spins", "energy_meV_per_magnetic_atom": 0}, {"order": "spins opposed in none of the Mn–Mn pairs at 3.48 Å, all at 5.10 Å and none at 6.04 Å", "energy_meV_per_magnetic_atom": 4.4}, {"order": "spins opposed in 2/3 of the Mn–Mn pairs at 3.48 Å, 2/3 at 5.10 Å and 2/3 at 6.04 Å", "energy_meV_per_magnetic_atom": 18.7}]}, "ground_state": {"method": "r²SCAN", "program": "dft", "energy_above_hull_meV_per_atom": 38}, "notes_on_the_results": {"notes": ["By their coarse meshes of k-points, the list's energies can be several meV off.", "The crystal lies 38 meV per atom above another structure of this formula, one built by analogy with a form of YNiC₂, in space group Amm2.", "Spins are parallel out to 3.49 Å, and opposed in half of the Mn–Mn pairs at 5.10 Å and in none at 6.05 Å. The spins form (001) layers 4.7 Å apart, two up and two down.", "This is the lowest state found from nine collinear starts. The list's distances and energies, per Mn, are from rougher runs with fewer k-points, on the structure relaxed from parallel spins. With the two compared states relaxed and with the full k-points, this state lies 11.1 meV per Mn below parallel spins. The list leaves out further states, from +32 up."]}}